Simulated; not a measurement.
{"formula": "FrLuF4", "space_group": "C2/c", "property": "orbital make-up of the electronic states", "method": {"name": "r²SCAN, with Löwdin's projections of the states", "program": "our DFT code", "known_error": "In our tests on 61 crystals, our DFT code and VASP agreed within 0.05 eV on a centre and 1 point on a share nine times in ten, but another choice of orbitals often changes a share by 10 to 60% of itself, and typically moves a centre by 0.1 eV, or by 0.3 for an early metal's d and 0.7 for a metal's p."}, "notes": ["Our DFT code projects the states on free atoms' orbitals, made orthogonal by Löwdin's method, and our own script averages over energy, so counts and shares are approximate.", "A shell's centre is the mean energy of the middle 80% of its filled states, over all its element's atoms, and its marks are the means around their 10% and 90% points. Its count includes its share of the bonds, so a formally empty shell has one too.", "What a shell has below the lowest energy that is counted, as in the 2s bands of N, O and F, is left out, so its count can be short.", "Energies are from the valence-band top, and states are counted down to −12 eV. A shell may have gaps between its marks, so its centre is a mean and needn't be a level. Weight in a distant band can pull a mark far out, and the centre too.", "The shares of the highest filled and the lowest empty state are means over any states that are degenerate with them. Those within 0.3 eV can differ, since a flatter band nearby can outweigh that state.", "The d shell of Lu is wide enough to take in part of the neighbours' states, so its weight in the filled states can be too high.", "r²SCAN puts Lu's filled 4f levels too high, so their centre is too shallow, and their share of the highest filled states can be too high.", "These states are calculated without spin–orbit coupling, which would split Lu 4f.", "The remaining notes are on the crystal's structure and ground state.", "Nearly all the compounds of Fr from which the hull is built are copies of like elements' compounds, so a missing competing phase is likelier than usual.", "r²SCAN puts Lu's filled 4f levels above fluorine's 2p band, so a fluoride's gap can be too narrow in r²SCAN. In our tests two Lu fluorides' gaps lay 1.2 to 1.3 eV under those with Y in place of Lu, against 0.2 to 0.3 in HSE06.", "The gap of a halide in r²SCAN is typically 25 to 35% too narrow, by our tests.", "With spin–orbit coupling a gap in r²SCAN is usually too narrow, so it needn't be nearer the real one than the gap without."], "caution": "Some of these results are doubtful; see the notes after them.", "structure": {"cell": {"a": 8.771, "b": 12.803, "c": 5.651, "beta": 123.09}, "sites": [["Fr", "4e", 0, 0.1414, 0.25], ["Lu", "4e", 0, 0.5833, 0.25], ["F", "8f", 0.1502, 0.307, 0.6996], ["F", "8f", 0.1643, 0.4636, 0.1865]], "relaxed_in": "r²SCAN", "starting_structure": "a guess, made by putting other elements into another crystal's structure, with its cell estimated from like compounds, by learned potentials and a fit to DFT's volumes"}, "values": {"filled_shells": {"Lu 5d": {"electrons_per_atom": 1.0, "centre_eV": -2.46, "lower_mark_eV": -3.7, "upper_mark_eV": -1.1}, "Lu 4f": {"electrons_per_atom": 14.0, "centre_eV": -0.45, "lower_mark_eV": -1.3, "upper_mark_eV": -0.1}, "F 2p": {"electrons_per_atom": 5.6, "centre_eV": -1.85, "lower_mark_eV": -3.2, "upper_mark_eV": -0.5}}, "shares_within_0.3_eV_of_the_valence_band_top_percent": {"Lu 4f": 72, "F 2p": 26, "the rest": 1}, "shares_within_0.3_eV_of_the_conduction_band_bottom_percent": {"Lu 5d": 2, "F 2p": 1, "the rest": 97}, "shares_of_the_highest_filled_state_percent": {"Lu 4f": 59, "F 2p": 36, "the rest": 4}, "shares_of_the_lowest_empty_state_percent": {"Lu 5d": 2, "the rest": 98}}, "ground_state": {"method": "r²SCAN", "program": "our DFT code", "energy_above_hull_meV_per_atom": 72, "magnetic_order": "none"}, "notes_on_the_results": {"notes": ["The rest of the states lies in shells that aren't named, such as most elements' outer s, or in no orbital, as between the atoms. At the conduction-band bottom it is so large that the named shells are a poor description. Most metals' empty p shells aren't projected on, so their neighbours' counts and shares take in part of that weight."]}, "run_times": {"this_property": ["Our DFT code, r²SCAN single point with density of states (12 atoms, 5×5×5 k-mesh, 11×11×11 k-mesh for the density of states): 1.8 min on 16 vCPUs (Intel Xeon)."]}}